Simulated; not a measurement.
{"film": "amorphous Ga–Zn oxide (Ga:Zn = 2:1)", "defect": "an oxygen vacancy", "series": "Oxygen vacancies in amorphous Ga–Zn oxide (Ga:Zn = 2:1), from site to site", "method": "Plane-wave PAW DFT in our DFT code, at the one k-point (¼, ¼, ¼) and at the film's own fixed lattice. r²SCAN found the structures, with the middle of a smooth cutoff at 330 eV in the searches and then at 540 eV. HSE06, DD-PBE0 and HISS are single points at those structures, at 510 eV. DD-PBE0 has 1/ε∞ = 0.313 of exact exchange, by the film's calculated ε∞, and HISS is a double range-separated hybrid. An even number of electrons was relaxed without spin, and then tested for a lower magnetic state in r²SCAN, but in the hybrids only at saddles with a narrow gap. \"HSE06, relaxed\" is no single point, but has each structure converged again in HSE06. At each charge DFT relaxed starting structures about the site, and for a full shell that stayed there a learned potential proposed more. The lowest form at the site was taken, which needn't be the lowest in the cell. Where hops were searched, it then settled, step by step, into any lower minimum that it reaches with its electrons kept, either over less than 0.2 eV or, if that minimum is no hop away, by a way no higher than its lowest hop. Values are for the settled form unless they say otherwise. A vacancy lies at that O site of the perfect film which is left over when all O are matched to those by the least movement, so it can move while trapped electrons stay on some of the same metals. An ionised one often settles at another site, and its main level then includes that move. Annealing, which wasn't done, would let an ionised one find lower sites and the glass close up further about it, and so raise its levels. A hop moves an O or H by over 1.5 Å to another site, or changes what an H is bonded to. It keeps any trapped electrons at every minimum and saddle on its way, and in r²SCAN has a barrier back of at least 0.15 eV. Its barrier is r²SCAN's highest saddle over the start, with no zero-point energy or correction for images. Where it has several, those within 0.1 eV of that one were tested too, and some lower ones, as where its prefactor is large. Its rate adds the waiting time over any of them that lengthens the wait by a quarter or more in some method. An untested one may still be the slowest. A rate is along that one way, and counts no time in any minimum but the start. A hop's end may fall further. A single hop may be undone, so these aren't the activation energies of diffusion. Climbing-image nudged elastic bands (NEBs) ran towards the likeliest neighbouring minima. A saddle was sought at each hump, and any that converged was relaxed down both sides, until saddles, or NEBs with no hump, joined the two ends, or a few rounds had run. The lowest hops found are given, with each sort of end in turn. Rates are from harmonic transition-state theory with quantum modes and no thermal expansion, times Skodje and Truhlar's tunnelling factor for a parabolic barrier. A prefactor is one saddle's rate divided by exp(−barrier/kT), so it includes the zero-point energy, which the barrier leaves out. Every method's rate has r²SCAN's prefactor, in which any other mode within 15 cm⁻¹ of zero counts as 15. The modes are the whole cell's, at the lower cutoff. Structures and charges are r²SCAN's. In, Ga and Zn count as bonded to O within 2.65, 2.35 and 2.5 Å, and to H within 2.45, 2.2 and 2.25. A bond to O is broken or made if it passes that by 0.15 Å on both sides. Coordinates are in Å from the O, the vacant site, the H or the middle of two H.", "film's_making": "The film is modelled by 8 cubic, periodic and stoichiometric cells of 168 atoms, with no surface and no hydrogen of their own. A learned potential cooled each from a melt, at 10 K/ps from 1,900 to 700 K, at no pressure. r²SCAN relaxed the cells to zero pressure, though a cube keeps a shear stress of about 1 GPa, and aged them: it put a vacancy (neutral, and +2) or a proton at each O, or a hydride beside each metal atom, relaxed, undid that and relaxed again, and kept any form that was over 0.04 eV lower with no O–O or metal–metal bond. A wider search can still find lower ones. A sputtered or ALD film isn't made so, and its structure may differ.", "known_errors": "At 34 sites r²SCAN's search was repeated with twice the effort and another seed. Of their 50 lowest barriers, 37 stayed within 0.05 eV. The rest moved by a median of 24%, and three several-fold, mostly as the defect began in another form. At the full cutoff and with opposite finite differences, 12 hops' r²SCAN prefactors moved by 0.08 of a decade (root mean square; 20%), but the harmonic approximation itself wasn't tested. Converged again in cells eight times as large, in r²SCAN at the lower cutoff, 61 barriers moved by 0.10 eV (root mean square; 12% of their mean), and most where the defect rearranges the film widely. Nine more had saddles whose filled level lay over r²SCAN's conduction edge or within 0.3 eV of it, and at least four of those ionised. Even with their electrons kept at the defect, the nine fell by 25% on average (17% in HSE06 at those structures), and two by over 75%. At the same structures, 31 r²SCAN barriers differed in VASP by 0.05 eV (root mean square; 6%). Against the RPA at the same structures, 36 barriers of defects with H were on average 12% lower in r²SCAN, and 7 to 8% in HSE06 and DD-PBE0, while HISS's scattered by 12%. For 24 of bare vacancies, the root mean square difference was 5% in HSE06 and DD-PBE0, 10% in r²SCAN and 14% in HISS. ", "lab_check": "We found no measured barrier or rate that is known to be this defect's, so these values are unchecked. Models of films' anneals and transistors' drift that were built on like calculations have missed their tests against measurements.", "cell": {"atoms": "Ga48 Zn24 O96", "side_Å": 12.83, "film's_density_g/cm³": 5.08}, "site": "cell 1, site 96 (Ga2Zn), an O that was chosen at random, apart from its cell's others", "charges": [{"charge": "+2", "start": {"vacant_O_site_in_the_perfect_film": {"its_metals_(and_how_many_O_each_has)": "Ga at 1.85 Å (4 O), Ga at 1.87 Å (4 O), Zn at 1.98 Å (4 O)", "Bader_charge_e": -1.31, "electron's_potential_energy_over_the_mean_at_O_eV": -0.1}}, "search": "12 relaxations at neighbouring places, 41 NEBs and 41 saddles", "hops": [{"hop": "the vacancy moves", "saddles_on_the_way": 2, "film's_change": {"furthest_move": "O by 2.30 Å", "move_over_0.5_Å": "4 O, 1 Ga and 3 Zn", "bonds_broken": "2 Ga–O and 3 Zn–O", "bonds_made": "2 Ga–O and 2 Zn–O"}, "saddle": {"its_unstable_mode_moves_most": "O", "moving_O's_metals": "Ga at 1.79 Å (4 O), Zn at 1.82 Å (4 O)", "atoms_within_3.5_Å_of_the_moving_O_xyz": "O 0.00 0.00 0.00; Ga -1.14 -1.34 0.34; Zn -0.09 1.06 -1.48; O 2.03 -0.60 1.24; Ga 2.45 0.24 -0.34; Zn 1.00 0.43 2.52; O 1.91 2.03 -0.54; O -2.55 -0.48 1.32; O -2.01 -1.90 -1.26; O -0.47 -2.95 1.00; O -1.79 1.99 -1.68; O 2.47 -0.14 -2.18; Ga 1.13 3.22 0.69", "imaginary_wavenumber_cm⁻¹": 95}, "end": {"metals_about_the_emptied_site": "Ga2Zn"}, "end_over_the_start_eV": {"r²SCAN": -0.1, "HSE06": -0.07, "DD-PBE0": -0.05, "HISS": -0.03, "HSE06, relaxed": -0.07}, "barrier_eV": {"r²SCAN": 0.7, "HSE06": 0.75, "DD-PBE0": 0.79, "HISS": 0.83, "HSE06, relaxed": 0.75}, "barrier's_range_across_methods": {"eV": 0.14, "percent_of_their_mean": 18}, "zero-point_change_eV": -0.05, "rates": {"100 °C": {"prefactor_THz": 46.0, "log10_of_the_rate_per_second": {"r²SCAN": 4.3, "HSE06": 3.6, "DD-PBE0": 3.0, "HISS": 2.4, "HSE06, relaxed": 3.5}, "range_in_decades": 1.8}, "250 °C": {"prefactor_THz": 39.0, "log10_of_the_rate_per_second": {"r²SCAN": 6.9, "HSE06": 6.4, "DD-PBE0": 6.0, "HISS": 5.6, "HSE06, relaxed": 6.4}, "range_in_decades": 1.3}, "400 °C": {"prefactor_THz": 37.0, "log10_of_the_rate_per_second": {"r²SCAN": 8.4, "HSE06": 8.0, "DD-PBE0": 7.7, "HISS": 7.3, "HSE06, relaxed": 7.9}, "range_in_decades": 1.0}}}, {"hop": "the vacancy moves", "saddles_on_the_way": 3, "at_the_highest": "a rearrangement on the way", "film's_change": {"furthest_move": "O by 2.46 Å", "move_over_0.5_Å": "7 O, 4 Ga and 5 Zn", "bonds_broken": "3 Ga–O and 4 Zn–O", "bonds_made": "3 Ga–O and 6 Zn–O"}, "saddle": {"its_unstable_mode_moves_most": "O", "moving_O's_metals": "Ga at 1.85 Å (4 O), Zn at 1.86 Å (4 O)", "atoms_within_3.5_Å_of_the_moving_O_xyz": "O 0.00 0.00 0.00; Ga 1.61 0.65 -0.65; Zn -0.70 0.57 1.62; Ga -1.18 -2.08 -0.63; O -1.91 -0.77 -1.66; O 2.51 -0.79 0.26; Zn -0.04 -0.80 -2.65; O -2.35 1.34 0.69; Ga -2.49 0.92 -1.06; O 0.47 -2.44 -1.43; O 1.54 0.43 -2.51; O 1.81 1.42 2.10; Ga 2.42 -0.33 2.04; Ga 2.13 -2.42 -0.57; O 2.72 2.09 -0.35", "imaginary_wavenumber_cm⁻¹": 104}, "end": {"metals_about_the_emptied_site": "Ga2Zn2"}, "end_over_the_start_eV": {"r²SCAN": -0.76, "HSE06": -0.73, "DD-PBE0": -0.81, "HISS": -0.9, "HSE06, relaxed": -0.73}, "barrier_eV": {"r²SCAN": 0.9, "HSE06": 0.94, "DD-PBE0": 0.94, "HISS": 0.98, "HSE06, relaxed": 0.94}, "barrier's_range_across_methods": {"eV": 0.08, "percent_of_their_mean": 9}, "zero-point_change_eV": -0.01, "other_saddles_that_slow_it": [{"over_r²SCAN's_highest_eV": {"r²SCAN": -0.03, "HSE06": -0.02, "DD-PBE0": -0.03, "HISS": -0.04}, "imaginary_wavenumber_cm⁻¹": 106, "zero-point_change_eV": 0.01, "prefactor_THz": {"100 °C": 1.0, "250 °C": 1.0, "400 °C": 1.1}}], "rates": {"100 °C": {"prefactor_THz": 2.1, "log10_of_the_rate_per_second": {"r²SCAN": -0.1, "HSE06": -0.7, "DD-PBE0": -0.7, "HISS": -1.2, "HSE06, relaxed": -0.7}, "range_in_decades": 1.1}, "250 °C": {"prefactor_THz": 2.0, "log10_of_the_rate_per_second": {"r²SCAN": 3.3, "HSE06": 2.9, "DD-PBE0": 2.9, "HISS": 2.6, "HSE06, relaxed": 2.9}, "range_in_decades": 0.8}, "400 °C": {"prefactor_THz": 2.0, "log10_of_the_rate_per_second": {"r²SCAN": 5.2, "HSE06": 4.9, "DD-PBE0": 4.9, "HISS": 4.6, "HSE06, relaxed": 4.9}, "range_in_decades": 0.6}}, "notes": ["Its rates count the other saddle given too, while the barrier and the prefactor beside them are those of r²SCAN's highest alone. A height over it is from single points at both saddles, as the search left them, with spin tested only at a narrow gap. Relaxed HSE06 takes HSE06's."]}, {"hop": "the vacancy moves", "saddles_on_the_way": 2, "at_the_highest": "a rearrangement on the way", "film's_change": {"furthest_move": "O by 1.56 Å", "move_over_0.5_Å": "8 O, 1 Ga and 5 Zn", "bonds_broken": "3 Ga–O and 6 Zn–O", "bonds_made": "2 Ga–O and 5 Zn–O"}, "saddle": {"its_unstable_mode_moves_most": "O", "moving_O's_metals": "Ga at 1.81 Å (4 O), Ga at 1.83 Å (4 O)", "atoms_within_3.5_Å_of_the_moving_O_xyz": "O 0.00 0.00 0.00; Ga 0.89 0.08 1.57; Ga 0.03 -0.30 -1.80; Zn 0.83 2.56 0.15; Ga -1.71 -2.23 -0.33; O 0.45 1.86 2.13; O -0.88 -1.93 -1.94; O 0.63 -1.52 2.42; O -0.75 1.14 -2.66; O 1.71 -0.35 -2.65; O 2.76 0.37 1.69; O 1.25 2.67 -1.78", "imaginary_wavenumber_cm⁻¹": 142}, "end": {"metals_about_the_emptied_site": "Ga2Zn"}, "end_over_the_start_eV": {"r²SCAN": 0.59, "HSE06": 0.62, "DD-PBE0": 0.6, "HISS": 0.51, "HSE06, relaxed": 0.62}, "barrier_eV": {"r²SCAN": 0.93, "HSE06": 1.01, "DD-PBE0": 1.04, "HISS": 1.04, "HSE06, relaxed": 1.01}, "barrier's_range_across_methods": {"eV": 0.11, "percent_of_their_mean": 11}, "zero-point_change_eV": -0.06, "rates": {"100 °C": {"prefactor_THz": 390.0, "log10_of_the_rate_per_second": {"r²SCAN": 2.0, "HSE06": 1.0, "DD-PBE0": 0.6, "HISS": 0.6, "HSE06, relaxed": 0.9}, "range_in_decades": 1.5}, "250 °C": {"prefactor_THz": 350.0, "log10_of_the_rate_per_second": {"r²SCAN": 5.6, "HSE06": 4.9, "DD-PBE0": 4.6, "HISS": 4.5, "HSE06, relaxed": 4.8}, "range_in_decades": 1.0}, "400 °C": {"prefactor_THz": 330.0, "log10_of_the_rate_per_second": {"r²SCAN": 7.6, "HSE06": 7.0, "DD-PBE0": 6.8, "HISS": 6.7, "HSE06, relaxed": 7.0}, "range_in_decades": 0.8}}}]}, {"charge": "0", "start": {"vacant_O_site_in_the_perfect_film": {"its_metals_(and_how_many_O_each_has)": "Ga at 1.85 Å (4 O), Ga at 1.87 Å (4 O), Zn at 1.98 Å (4 O)", "Bader_charge_e": -1.31, "electron's_potential_energy_over_the_mean_at_O_eV": -0.1}, "trapped_electrons": {"of_the_highest_filled_level": "Ga with 3 O has 18% (and gains 0.67 e), Ga with 3 O has 16% (and gains 0.55 e)", "closest_of_those_metals": "Ga–Ga at 2.56 Å, against 3.22 in the perfect film"}}, "search": "13 relaxations at neighbouring places, 22 NEBs and 21 saddles", "ionising": "It can give electrons to the conduction band. In r²SCAN the lowest such way found has its top 1.51 eV over the start. That is only an upper bound, and has no rate, since the band lies well over its true edge at this k-point. That way is lower than any hop that was found at this charge, so in r²SCAN it would probably ionise first.", "hops": [{"hop": "the vacancy moves", "saddles_on_the_way": 3, "film's_change": {"furthest_move": "O by 2.76 Å", "move_over_0.5_Å": "4 O, 1 Ga and 2 Zn", "bonds_broken": "2 Ga–O and 5 Zn–O", "bonds_made": "2 Ga–O and 2 Zn–O"}, "saddle": {"its_unstable_mode_moves_most": "O", "moving_O's_metals": "Ga at 1.87 Å (4 O), Ga at 1.89 Å (4 O), Ga at 2.06 Å (4 O)", "atoms_within_3.5_Å_of_the_moving_O_xyz": "O 0.00 0.00 0.00; Ga 1.09 0.40 1.47; Ga 0.25 -0.03 -1.87; Ga -1.40 -1.51 -0.14; O -0.62 -1.69 -2.00; O 0.86 -1.18 2.41; O -0.48 1.48 -2.65; O 0.70 2.19 2.06; Zn -2.65 0.97 1.34; Zn 1.14 2.98 0.13; O -1.01 -3.01 0.81; O 1.96 -0.02 -2.66; O 2.98 0.67 1.64", "imaginary_wavenumber_cm⁻¹": 157}, "end": {"trapped_electrons": {"of_the_highest_filled_level": "Ga with 3 O has 23% (and gains 0.74 e), Zn with 3 O has 22% (and gains 0.47 e)", "closest_of_those_metals": "Ga–Zn at 2.47 Å, against 3.32 in the perfect film"}, "metals_about_the_emptied_site": "Ga2Zn"}, "end_over_the_start_eV": {"r²SCAN": 0.22, "HSE06": 0.29, "DD-PBE0": 0.33, "HISS": 0.37, "HSE06, relaxed": 0.28}, "barrier_eV": {"r²SCAN": 1.79, "HSE06": 2.13, "DD-PBE0": 2.46, "HISS": 2.79, "HSE06, relaxed": 2.1}, "barrier's_range_across_methods": {"eV": 1.0, "percent_of_their_mean": 44}, "zero-point_change_eV": -0.17, "rates": {"100 °C": {"prefactor_THz": 60000.0, "log10_of_the_rate_per_second": {"DD-PBE0": -16.5, "HSE06, relaxed": -11.6}, "range_in_decades": 4.9}, "250 °C": {"prefactor_THz": 32000.0, "log10_of_the_rate_per_second": {"DD-PBE0": -7.2, "HSE06, relaxed": -3.8}, "range_in_decades": 3.5}, "400 °C": {"prefactor_THz": 24000.0, "log10_of_the_rate_per_second": {"DD-PBE0": -2.1, "HSE06, relaxed": 0.6}, "range_in_decades": 2.7}}, "notes": ["At the saddle, in r²SCAN, HSE06 and HISS, the highest filled level lies over the conduction edge or within 0.3 eV of it, so in a larger cell the band may take its electrons.", "At the saddle, in HISS, two electrons are unpaired, though the structure was found without spin.", "Its prefactor is unusually large, as the modes are much softer at the saddle. The harmonic rate may be too high, or another of its saddles may limit it."]}]}], "note_on_the_runs": "A run of rough relaxations has up to four, with the time of all and the steps of the longest.", "run_times": ["rough r²SCAN relaxations of a search, in our DFT code, 7 runs (167 atoms): 62 to 2,232 s each on 4 vCPUs (AMD EPYC, Intel Xeon).", "rough r²SCAN bands, with their saddles and descents, in our DFT code, 63 runs (167 atoms): 150 to 5,807 s each on 4 vCPUs (AMD EPYC, Intel Xeon).", "r²SCAN saddle search and single point, in our DFT code, 5 runs (167 atoms): 217 to 585 s each on 8 vCPUs (AMD EPYC, Intel Xeon).", "single points in HSE06, DD-PBE0, HISS, with the search for lower states, in our DFT code, 8 runs (167 atoms): 45 to 210 s each on one H100.", "HSE06 saddle search and single point, in our DFT code, 4 runs (167 atoms): 28 to 48 s each on one H100.", "r²SCAN relaxation and single point, in our DFT code, 4 runs (167 atoms): 177 to 762 s each on 8 vCPUs (AMD EPYC, Intel Xeon).", "HSE06 relaxation and single point, in our DFT code, 4 runs (167 atoms): 22 to 39 s each on one H100.", "the whole cell's rough r²SCAN force constants, by finite differences, in our DFT code, 9 runs (167 atoms): 160 to 233 s each on one H100.", "single points in r²SCAN, HSE06, DD-PBE0, HISS, with the search for lower states, in our DFT code, 6 runs (167 atoms): 41 to 71 s each on one H100."]}